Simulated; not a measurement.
{"formula": "Mg2Cu6P5", "space_group": "I4/mmm", "property": "plasma frequency and Fermi velocity", "method": {"name": "r²SCAN", "program": "The DFT code and BoltzTraP2 26.3.1", "known_error": "In our tests on 28 metals, its plasma frequencies missed the measured ones by 13% in the median and were mostly too high, most of all in the magnets Fe and FeSn, at 1.7 and 2.6 times the measured."}, "notes": ["BoltzTraP2 interpolated the bands from 684 irreducible k-points. The sums over the Fermi surface are at 300 K, without spin–orbit coupling. The plasma frequency is Drude's, unscreened. All electrons are taken to have one mean free path λ, which isn't calculated. Correlations that make electrons heavier are left out."], "values": {"plasma_frequency_eV": 3.63, "rms_fermi_velocity_1e5_m_per_s": 5.46, "resistivity_times_mean_free_path_1e-16_ohm_m2": 22.1, "lowest_plasma_frequency_eV": 3.02, "highest_plasma_frequency_eV": 3.9, "resistivity_times_mean_free_path_along_best_axis_1e-16_ohm_m2": 19.2, "resistivity_times_mean_free_path_along_worst_axis_1e-16_ohm_m2": 32.0}, "structure": {"cell": {"a": 3.886, "c": 24.637}, "sites": [["Mg", "4e", 0, 0, 0.1477], ["Cu", "4d", 0, 0.5, 0.25], ["Cu", "8g", 0, 0.5, 0.0573], ["P", "2a", 0, 0, 0], ["P", "4e", 0, 0, 0.3024], ["P", "4e", 0, 0, 0.3919]], "relaxed_in": "r²SCAN", "starting_structure": "a guess, made by putting other elements into another crystal's structure, and relaxing or resizing it with learned potentials"}, "ground_state": {"method": "r²SCAN", "program": "dft", "energy_above_hull_meV_per_atom": 106, "magnetic_order": "none"}, "notes_on_the_results": {"notes": ["The plasma frequency is 3.90 eV in the ab plane and 3.02 along c, with a root mean square of 3.63. On their own k-mesh, these sums have 0.24 states per eV and atom at the Fermi level.", "The resistivity times λ is 19.2 × 10⁻¹⁶ Ω m² in the ab plane and 32.0 along c, with a harmonic mean of 22.1."]}, "run_times": {"this_property": ["r²SCAN single point with band energies (13 atoms, 256 k-points, bands at 51 k-points): 28 s on 4 vCPUs (Intel Xeon).", "r²SCAN single point with band energies, 6 runs (13 atoms, 256 k-points): from 10 s (bands at 273 k-points) to 33 s (bands at 320 k-points) on 16 vCPUs, summing to 2.0 min.", "BoltzTraP2, band interpolation and Boltzmann transport, 4 runs (13 atoms, 6 bands): from 6 s (51 irreducible k-points) to 11 s (684 irreducible k-points) on 4 vCPUs (AMD EPYC), summing to 32 s.", "Together these used 36 vCPU-minutes."]}}